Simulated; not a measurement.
{"material": "P-3m1 ZrTe₂(0001) on Pnma YAlO₃(110)", "family": "metals on semiconductors and insulators", "design": {"substrate": "YAlO3", "film": "ZrTe2", "fit": 1}, "method": "One abrupt interface between two stoichiometric slabs in vacuum, at 0 K, with the film strained to the substrate. Indices are on the axes of each space group's standard setting. Each crystal was relaxed beforehand in r²SCAN+rVV10 in VASP. The learned potential PET-MAD ranked its faces and endings, and with D3 chose the arrangement, and but for magnetic metals and some other magnets set the film's thinning and inner displacements and each slab's far face, which DFT holds as they are. r²SCAN+rVV10 in our DFT code (PAW, 480 eV, dipole correction) relaxed up to 6 Å on each side of the interface, and the same atoms of each slab alone, for up to three pairs of endings. The values are those of the pair with the highest work of separation less the cost of its two cuts, which is the potential's less what the bare slabs gain in DFT. Band edges are those of the unstrained bulk crystals in HSE06, plus any spin–orbit shift from r²SCAN in VASP, lined up by the atoms' potentials in each slab's middle, and followed to the interface along any field there.", "check_against_measurements": {"summary": "The barriers were compared with published measurements on 249 pairs, whatever face was measured and with a pair's two barriers related by its measured gap, and were 0.45 eV off for electrons and 0.53 for holes (root mean square), with the largest misses on wide gaps. Their differences between two substrates under one metal beat predicting none, though for electrons only narrowly without the gaps of over 5 eV, but those between two metals on one substrate didn't: they were 0.44 eV off against 0.38, though 70% of those measured at 0.2 eV or more had the right sign. The works were compared with those of 62 pairs, mostly from liquid drops on ceramics or glass and then raised by 28% (the median by which the solid metals' calculated surface energies exceed their liquids' measured surface tensions), and were 0.76 J/m² too high on average, most of all on nitrides, SiC and diamond, and their differences were worse than predicting none (1.04 against 0.54 J/m²). The dipole is unchecked. Where two metals' barriers were calculated to differ by 0.65 eV or more, the measured difference was typically a third of that, so a ranking of metals is the calculation's, and may not hold in real contacts. The 25 electron barriers that were calculated at 0.6 eV or less, with 1.5 eV or more for holes, were 0.5 eV too low on average. About a fifth of the library was added after this comparison: most of its magnets, ordered alloys and semimetals, every crystal of over 24 atoms, and those with Pr, Nd or a noble gas. Eleven electron barriers with those metals, seven of them Cr's, were then 0.77 eV off, or 0.43 without Cr on BN, which was 2.2 eV too low. Three more were stopped unfinished.", "properties": {"electron barrier": {"bar": "missed, with an error in a change of substrate of 0.63 eV, against a bar of 0.40 and 1.31 for predicting no change", "least_change_taken_as_resolved": "0.65 eV"}, "hole barrier": {"bar": "missed, with an error in a change of substrate of 0.80 eV, against a bar of 0.40 and 1.71 for predicting no change", "least_change_taken_as_resolved": "0.8 eV"}}, "failed": {"a barrier's change between two metals on one substrate": "an error of 0.44 eV, against a bar of 0.40 and 0.38 for predicting no change", "work of separation": "an error in a change of 1.04 J/m², against a bar of 0.45 and 0.54 for predicting no change"}}, "known_limit": "Against measurements of liquid metals on crystals with a gap, this method's works of separation did worse than predicting no change. They are those of ideal, clean faces, and can be many times the measured ones, above all on diamond, SiC and nitrides.", "warnings": ["Nothing tests how far the two crystals would react in time, or whether this interface could be grown. Other faces, endings or oxygen contents can give very different values."], "caution": "Some of these results are doubtful; see the notes after them.", "substrate": {"formula": "YAlO3", "space_group": "Pnma", "lattice_lengths_A": [5.308, 7.359, 5.168], "face": "(110)", "cells_in_the_ending": 1, "outer_planes_before_relaxing": "O₂, YO at 0.4 Å, Al₂ at 1.2 Å, YO₂ at 2.0 Å (the cut goes through a plane of YO₅, and leaves it partly filled, with O₂)", "on_the_relaxed_bare_face": "each element's outermost atom lies at a depth of 0.0 Å for O, 0.2 Å for Y and 1.1 Å for Al", "hse06_gap_eV": 7.36, "r2scan_rvv10_gap_without_spin_orbit_coupling_eV": 6.24, "spin_orbit_coupling_included": true, "bare_ionisation_energy_eV": 7.78, "bare_electron_affinity_eV": 0.42}, "film": {"formula": "ZrTe2", "space_group": "P-3m1", "lattice_lengths_A": [3.989, 3.989, 6.779], "face": "(0001)", "cells_in_the_ending": 1, "outer_planes_before_relaxing": "Te, Zr at 1.8 Å", "on_the_relaxed_bare_face": "each element's outermost atom lies at a depth of 0.0 Å for Te and 1.8 Å for Zr", "note": "The lattice lengths are the unstrained crystal's, and the bare levels the strained film's.", "bare_work_function_eV": 4.98}, "fit": "7 cells of ZrTe₂(0001) on 2 of YAlO₃(110), with [1-540] along [001], in 93.8 Å² and 222 atoms; the film is strained by −0.7% and −2.1% in the plane and +1.2% along its normal", "values": {"electron_barrier_eV": 4.62, "hole_barrier_eV": 2.74, "work_of_separation_J_per_m2": 0.34, "shortest_distance_across_A": 3.19, "interface_dipole_eV": -0.06}, "standard_errors": {}, "definitions": {"electron_barrier_eV": "The substrate's conduction edge less the Fermi level.", "hole_barrier_eV": "The Fermi level less the substrate's valence edge.", "work_of_separation_J_per_m2": "The energy to part the interface into two relaxed slabs, with the film still strained.", "shortest_distance_across_A": "The shortest distance between an atom of the substrate and one of the film.", "interface_dipole_eV": "How far joining raises the film's levels against the substrate's, from where a common vacuum level puts them."}, "search": ["the learned potential PET-MAD, with D3's dispersion, relaxed 64 placings of 2 pairs of endings, and has a work of separation of 0.42 J/m² for this one", "YAlO₃ ends, before relaxing and in one cell of its face, in O₂, YO at 0.4 Å, Al₂ at 1.2 Å, YO₂ at 2.0 Å (the cut goes through a plane of YO₅, and leaves it partly filled, with O₂)", "ZrTe₂ ends, before relaxing and in one cell of its face, in Te, Zr at 1.8 Å"], "other_endings": ["in the same DFT with YAlO₃ ending in YO, O₂ at 0.5 Å, Al₂ at 1.3 Å, YO₂ at 2.1 Å (the cut goes through a plane of Y₂O₄, and leaves it partly filled, with YO₂), which ranks 0.02 J/m² behind: electron barrier 4.93 eV, hole barrier 2.42 eV, dipole +0.02 eV and work of separation 0.37 J/m², with a bare ionisation energy of 7.38 eV for YAlO₃ and Te–Y nearest across (its joined cell's furthest atom, of O, moved 1.11 Å)"], "bonding": "shortest distance across 3.19 Å (Te–O, the film's atom first); contacts within 1.17 times their covalent radii and 0.7 Å of both atoms' shortest: Te–Y 2.1 per nm² at 3.20–3.24 Å", "structure": {"cell_A": [[-10.336, 0.0, 0.0], [-5.168, -9.073, 0.0], [0.0, 0.0, 46.08]], "symbols": "O O Y O Al Al O Y O O O O Y O Al Al O Y O O O O Y O Al Al O Y O O O O Y O Al Al O Y O O O O Y O Al Al O Y O O O O Y O Al Al O Y O O O O Y O Al Al O Y O O O O Y O Al Al O Y O O O O Y O Al Al O Y O O O O Y O Al Al O Y O O O O Y O Al Al O Y O O O O Y O Al Al O Y O O O O Y O Al Al O Y O O O O Y O Al Al O Y O O O O Y O Al Al O Y O O O O Y O Al Al O Y O O O O Y O Al Al O Y O O O O Y O Al Al O Y O O Te Zr Te Te Zr Te Te Zr Te Te Zr Te Te Zr Te Te Zr Te Te Zr Te Te Zr Te Te Zr Te Te Zr Te Te Zr Te Te Zr Te Te Zr Te Te Zr Te", "substrate_atoms": 180, "positions_from_the_learned_potential_A": [[-8.19, -2.53, 6.85], [-6.03, -0.74, 7.07], [-5.12, -2.72, 7.06], [-6.15, -4.77, 7.09], [-10.29, -5.63, 8.17], [-7.55, -1.29, 7.95], [-8.96, -6.73, 8.41], [-10.33, -8.65, 8.74], [-9.73, -4.12, 8.94], [-6.6, -2.41, 9.05], [-9.23, -1.51, 9.02], [-7.38, -8.84, 9.06], [-7.56, -4.38, 8.97], [-6.28, -6.39, 9.3], [-7.82, -7.27, 9.98], [-10.27, -2.73, 10.1], [-9.3, -8.15, 10.75], [-7.81, -1.06, 10.93], [-8.21, -5.68, 10.92], [-6.19, -3.94, 11.12], [-8.8, -3.06, 11.2], [-5.6, -1.3, 11.24], [-5.25, -5.96, 11.39], [-6.71, -7.91, 11.49], [-10.34, -8.83, 12.2], [-7.75, -4.28, 12.15], [-8.82, -0.66, 12.91], [-10.28, -2.64, 13.06], [-9.91, -7.27, 13.19], [-6.69, -5.47, 13.28], [-9.27, -4.68, 13.28], [-7.32, -2.87, 13.37], [-7.69, -7.5, 13.5], [-6.23, -0.41, 13.65], [-7.75, -1.31, 14.36], [-10.34, -5.85, 14.36], [-9.27, -2.21, 15.06], [-7.81, -4.19, 15.21], [-8.18, -8.83, 15.34], [-6.23, -7.02, 15.43], [-8.82, -6.23, 15.44], [-5.6, -4.42, 15.52], [-5.23, -9.05, 15.66], [-6.69, -1.96, 15.81], [-10.34, -2.86, 16.51], [-7.75, -7.4, 16.51], [-8.82, -3.77, 17.21], [-10.28, -5.75, 17.36], [-9.91, -1.31, 17.49], [-6.69, -8.57, 17.58], [-9.27, -7.78, 17.59], [-7.32, -5.97, 17.68], [-7.69, -1.53, 17.81], [-6.23, -3.51, 17.96], [-7.75, -4.42, 18.66], [-10.34, -8.95, 18.66], [-9.27, -5.32, 19.36], [-7.81, -7.3, 19.51], [-8.18, -2.86, 19.65], [-6.23, -1.05, 19.74], [-8.82, -0.26, 19.74], [-5.6, -7.53, 19.83], [-5.23, -3.08, 19.96], [-6.69, -5.06, 20.11], [-10.33, -5.97, 20.82], [-7.75, -1.44, 20.87], [-8.79, -6.89, 21.52], [-10.25, -8.84, 21.64], [-9.9, -4.42, 21.77], [-6.71, -2.66, 21.83], [-9.31, -1.79, 21.88], [-7.29, -0.05, 22.1], [-7.69, -4.67, 22.09], [-6.19, -6.65, 22.28], [-7.68, -7.53, 23.05], [-10.41, -2.99, 22.91], [-9.23, -8.39, 23.72], [-7.93, -1.36, 24.07], [-8.14, -5.95, 23.97], [-6.28, -4.23, 23.99], [-8.91, -3.32, 23.94], [-5.76, -1.59, 24.08], [-5.18, -6.14, 24.32], [-6.55, -8.06, 24.63], [-5.21, -0.08, 24.85], [-7.96, -4.41, 25.04], [-9.33, -0.93, 25.92], [-10.38, -2.94, 26.01], [-9.48, -4.94, 25.94], [-7.33, -3.1, 26.06], [-3.02, -2.53, 6.85], [-0.86, -0.74, 7.07], [-10.29, -2.72, 7.06], [-11.32, -4.77, 7.09], [-5.12, -5.63, 8.17], [-2.38, -1.29, 7.95], [-14.12, -6.73, 8.41], [-5.16, -8.65, 8.74], [-4.56, -4.12, 8.94], [-1.43, -2.41, 9.05], [-4.06, -1.51, 9.02], [-12.54, -8.84, 9.06], [-12.73, -4.38, 8.97], [-11.45, -6.39, 9.3], [-12.99, -7.27, 9.98], [-5.1, -2.73, 10.1], [-14.47, -8.15, 10.75], [-2.65, -1.06, 10.93], [-13.38, -5.68, 10.92], [-11.36, -3.94, 11.12], [-3.64, -3.06, 11.2], [-10.77, -1.3, 11.24], [-10.41, -5.96, 11.39], [-11.88, -7.91, 11.49], [-5.17, -8.83, 12.2], [-2.59, -4.28, 12.15], [-3.65, -0.66, 12.91], [-5.11, -2.64, 13.06], [-4.74, -7.27, 13.19], [-11.85, -5.47, 13.28], [-4.1, -4.68, 13.28], [-2.15, -2.87, 13.37], [-12.86, -7.5, 13.5], [-1.07, -0.41, 13.65], [-2.58, -1.31, 14.36], [-5.17, -5.85, 14.36], [-4.1, -2.21, 15.06], [-2.64, -4.19, 15.21], [-13.35, -8.83, 15.34], [-11.4, -7.02, 15.43], [-3.65, -6.23, 15.44], [-10.77, -4.42, 15.52], [-10.4, -9.05, 15.66], [-1.52, -1.96, 15.81], [-5.17, -2.86, 16.51], [-12.92, -7.4, 16.51], [-3.65, -3.77, 17.21], [-5.11, -5.75, 17.36], [-4.74, -1.31, 17.49], [-11.85, -8.57, 17.58], [-14.44, -7.78, 17.59], [-12.49, -5.97, 17.68], [-2.52, -1.53, 17.81], [-11.4, -3.51, 17.96], [-2.58, -4.42, 18.66], [-5.17, -8.95, 18.66], [-4.1, -5.32, 19.36], [-12.98, -7.3, 19.51], [-3.01, -2.86, 19.65], [-1.07, -1.05, 19.74], [-3.65, -0.26, 19.74], [-10.77, -7.53, 19.83], [-10.4, -3.08, 19.96], [-11.85, -5.06, 20.11], [-5.16, -5.97, 20.82], [-2.58, -1.45, 20.88], [-13.96, -6.89, 21.52], [-5.09, -8.84, 21.64], [-4.74, -4.42, 21.77], [-1.53, -2.67, 21.82], [-4.16, -1.79, 21.87], [-2.13, -0.05, 22.1], [-12.87, -4.66, 22.08], [-11.37, -6.65, 22.28], [-12.85, -7.53, 23.04], [-5.24, -2.99, 22.91], [-14.39, -8.4, 23.72], [-2.75, -1.37, 24.12], [-13.31, -5.95, 23.95], [-11.45, -4.23, 23.99], [-3.74, -3.32, 23.91], [-10.91, -1.58, 24.06], [-10.35, -6.15, 24.31], [-11.72, -8.06, 24.63], [-10.37, -0.08, 24.85], [-2.78, -4.39, 25.01], [-4.16, -0.92, 25.91], [-5.2, -2.96, 26.0], [-4.26, -4.93, 25.94], [-2.19, -3.01, 25.99], [-3.96, -6.16, 39.23], [-12.07, -6.59, 37.43], [-13.55, -8.33, 35.64], [-3.94, -6.2, 32.38], [-12.03, -6.63, 30.58], [-13.51, -8.36, 28.79], [-9.87, -0.98, 39.23], [-7.64, -1.4, 37.43], [-9.12, -3.15, 35.64], [-9.89, -0.96, 32.41], [-7.67, -1.39, 30.68], [-9.06, -3.14, 28.88], [-7.65, -7.46, 39.23], [-5.43, -7.89, 37.43], [-1.73, -0.55, 35.64], [-7.6, -7.47, 32.38], [-5.4, -7.91, 30.54], [-1.71, -0.59, 28.75], [-3.22, -2.27, 39.23], [-11.33, -2.7, 37.43], [-12.81, -4.44, 35.64], [-3.23, -2.28, 32.39], [-11.36, -2.73, 30.61], [-12.79, -4.47, 28.82], [-11.34, -8.75, 39.23], [-3.95, -0.11, 37.43], [-5.42, -1.85, 35.64], [-11.28, -8.75, 32.4], [-3.88, -0.1, 30.58], [-5.44, -1.83, 28.9], [-6.91, -3.57, 39.23], [-4.69, -4.0, 37.43], [-6.16, -5.74, 35.64], [-6.91, -3.6, 32.38], [-4.68, -4.08, 30.6], [-6.14, -5.73, 28.73], [-10.61, -4.87, 39.23], [-8.38, -5.29, 37.43], [-9.85, -7.04, 35.64], [-10.57, -4.88, 32.38], [-8.36, -5.36, 30.57], [-9.83, -7.05, 28.74]], "relaxed_positions_A": [[-8.19, -2.53, 6.85], [-6.03, -0.74, 7.07], [-5.12, -2.72, 7.06], [-6.15, -4.77, 7.09], [-10.29, -5.63, 8.17], [-7.55, -1.29, 7.95], [-8.96, -6.73, 8.41], [-10.33, -8.65, 8.74], [-9.73, -4.12, 8.94], [-6.6, -2.41, 9.05], [-9.23, -1.51, 9.02], [-7.38, -8.84, 9.06], [-7.56, -4.38, 8.97], [-6.28, -6.39, 9.3], [-7.82, -7.27, 9.98], [-10.27, -2.73, 10.1], [-9.3, -8.15, 10.75], [-7.81, -1.06, 10.93], [-8.21, -5.68, 10.92], [-6.19, -3.94, 11.12], [-8.8, -3.06, 11.2], [-5.6, -1.3, 11.24], [-5.25, -5.96, 11.39], [-6.71, -7.91, 11.49], [-10.34, -8.83, 12.2], [-7.75, -4.28, 12.15], [-8.82, -0.66, 12.91], [-10.28, -2.64, 13.06], [-9.91, -7.27, 13.19], [-6.69, -5.47, 13.28], [-9.27, -4.68, 13.28], [-7.32, -2.87, 13.37], [-7.69, -7.5, 13.5], [-6.23, -0.41, 13.65], [-7.75, -1.31, 14.36], [-10.34, -5.85, 14.36], [-9.27, -2.21, 15.06], [-7.81, -4.19, 15.21], [-8.18, -8.83, 15.34], [-6.23, -7.02, 15.43], [-8.82, -6.23, 15.44], [-5.6, -4.42, 15.52], [-5.23, -9.05, 15.66], [-6.69, -1.96, 15.81], [-10.34, -2.86, 16.51], [-7.75, -7.4, 16.51], [-8.82, -3.77, 17.21], [-10.28, -5.75, 17.36], [-9.91, -1.31, 17.49], [-6.69, -8.57, 17.58], [-9.27, -7.78, 17.59], [-7.32, -5.97, 17.68], [-7.69, -1.53, 17.81], [-6.23, -3.51, 17.96], [-7.75, -4.42, 18.66], [-10.34, -8.95, 18.66], [-9.27, -5.32, 19.36], [-7.81, -7.3, 19.51], [-8.18, -2.86, 19.65], [-6.23, -1.05, 19.74], [-8.82, -0.26, 19.74], [-5.6, -7.53, 19.83], [-5.23, -3.08, 19.96], [-6.69, -5.06, 20.11], [-10.33, -5.97, 20.82], [-7.75, -1.44, 20.86], [-8.8, -6.89, 21.53], [-10.26, -8.84, 21.63], [-9.9, -4.43, 21.79], [-6.71, -2.66, 21.83], [-9.3, -1.79, 21.9], [-7.29, -0.04, 22.09], [-7.69, -4.67, 22.09], [-6.21, -6.66, 22.27], [-7.68, -7.53, 23.05], [-10.41, -3.0, 22.92], [-9.22, -8.4, 23.72], [-7.94, -1.35, 24.01], [-8.13, -5.96, 23.97], [-6.28, -4.23, 24.0], [-8.91, -3.32, 23.97], [-5.78, -1.6, 24.08], [-5.17, -6.15, 24.27], [-6.53, -8.06, 24.62], [-5.21, -0.09, 24.84], [-7.96, -4.44, 25.07], [-9.33, -0.94, 25.92], [-10.37, -2.97, 25.97], [-9.5, -4.97, 25.93], [-7.31, -3.23, 26.17], [-3.02, -2.53, 6.85], [-0.86, -0.74, 7.07], [-10.29, -2.72, 7.06], [-11.32, -4.77, 7.09], [-5.12, -5.63, 8.17], [-2.38, -1.29, 7.95], [-14.12, -6.73, 8.41], [-5.16, -8.65, 8.74], [-4.56, -4.12, 8.94], [-1.43, -2.41, 9.05], [-4.06, -1.51, 9.02], [-12.54, -8.84, 9.06], [-12.73, -4.38, 8.97], [-11.45, -6.39, 9.3], [-12.99, -7.27, 9.98], [-5.1, -2.73, 10.1], [-14.47, -8.15, 10.75], [-2.65, -1.06, 10.93], [-13.38, -5.68, 10.92], [-11.36, -3.94, 11.12], [-3.64, -3.06, 11.2], [-10.77, -1.3, 11.24], [-10.41, -5.96, 11.39], [-11.88, -7.91, 11.49], [-5.17, -8.83, 12.2], [-2.59, -4.28, 12.15], [-3.65, -0.66, 12.91], [-5.11, -2.64, 13.06], [-4.74, -7.27, 13.19], [-11.85, -5.47, 13.28], [-4.1, -4.68, 13.28], [-2.15, -2.87, 13.37], [-12.86, -7.5, 13.5], [-1.07, -0.41, 13.65], [-2.58, -1.31, 14.36], [-5.17, -5.85, 14.36], [-4.1, -2.21, 15.06], [-2.64, -4.19, 15.21], [-13.35, -8.83, 15.34], [-11.4, -7.02, 15.43], [-3.65, -6.23, 15.44], [-10.77, -4.42, 15.52], [-10.4, -9.05, 15.66], [-1.52, -1.96, 15.81], [-5.17, -2.86, 16.51], [-12.92, -7.4, 16.51], [-3.65, -3.77, 17.21], [-5.11, -5.75, 17.36], [-4.74, -1.31, 17.49], [-11.85, -8.57, 17.58], [-14.44, -7.78, 17.59], [-12.49, -5.97, 17.68], [-2.52, -1.53, 17.81], [-11.4, -3.51, 17.96], [-2.58, -4.42, 18.66], [-5.17, -8.95, 18.66], [-4.1, -5.32, 19.36], [-12.98, -7.3, 19.51], [-3.01, -2.86, 19.65], [-1.07, -1.05, 19.74], [-3.65, -0.26, 19.74], [-10.77, -7.53, 19.83], [-10.4, -3.08, 19.96], [-11.85, -5.06, 20.11], [-5.16, -5.97, 20.81], [-2.59, -1.44, 20.87], [-13.97, -6.89, 21.53], [-5.1, -8.84, 21.63], [-4.75, -4.43, 21.79], [-1.53, -2.66, 21.82], [-4.15, -1.79, 21.89], [-2.13, -0.05, 22.1], [-12.87, -4.66, 22.07], [-11.37, -6.65, 22.26], [-12.85, -7.52, 23.03], [-5.24, -2.99, 22.92], [-14.39, -8.4, 23.72], [-2.76, -1.36, 24.09], [-13.29, -5.95, 23.95], [-11.46, -4.22, 23.99], [-3.74, -3.32, 23.93], [-10.92, -1.58, 24.06], [-10.35, -6.16, 24.27], [-11.71, -8.07, 24.6], [-10.37, -0.08, 24.85], [-2.78, -4.4, 25.02], [-4.17, -0.94, 25.91], [-5.2, -3.0, 25.98], [-4.26, -4.97, 25.93], [-2.18, -3.07, 26.05], [-3.97, -6.17, 39.22], [-12.08, -6.6, 37.42], [-13.55, -8.34, 35.63], [-3.94, -6.23, 32.45], [-12.05, -6.65, 30.66], [-13.52, -8.39, 28.85], [-9.87, -0.99, 39.22], [-7.65, -1.42, 37.42], [-9.12, -3.16, 35.63], [-9.87, -1.0, 32.47], [-7.65, -1.42, 30.72], [-9.06, -3.17, 28.93], [-7.66, -7.47, 39.22], [-5.43, -7.9, 37.42], [-1.74, -0.57, 35.63], [-7.6, -7.5, 32.45], [-5.4, -7.94, 30.62], [-1.73, -0.61, 28.84], [-3.23, -2.28, 39.22], [-11.34, -2.71, 37.42], [-12.81, -4.45, 35.63], [-3.21, -2.31, 32.47], [-11.34, -2.76, 30.68], [-12.79, -4.48, 28.89], [-11.35, -8.76, 39.22], [-3.96, -0.12, 37.42], [-5.43, -1.86, 35.63], [-11.31, -8.78, 32.47], [-3.9, -0.13, 30.68], [-5.42, -1.85, 28.96], [-6.92, -3.58, 39.22], [-4.69, -4.01, 37.42], [-6.17, -5.75, 35.63], [-6.9, -3.62, 32.46], [-4.67, -4.08, 30.68], [-6.15, -5.76, 28.85], [-10.61, -4.88, 39.22], [-8.39, -5.3, 37.42], [-9.86, -7.05, 35.63], [-10.59, -4.92, 32.47], [-8.37, -5.35, 30.68], [-9.82, -7.07, 28.85]], "largest_force_eV_per_A": 0.024}, "notes_on_the_results": {"warnings": ["YAlO₃'s bare levels, and so the dipole, are those of its partly filled plane, and may be far from a real surface's. So may the line-up, where the crystals hardly bond.", "ZrTe₂ has few states at its Fermi level, which its faces, strain or doping can therefore move, and it's calculated without spin–orbit coupling."]}, "run_times": ["structure search with the learned potential PET-MAD and D3 (222 atoms): 953 s on 16 vCPUs (AMD EPYC).", "r²SCAN+rVV10 potentials and edges of a bulk crystal in our DFT code (20 atoms): 11 s on 16 vCPUs (AMD EPYC).", "HSE06 band edges of a bulk crystal in our DFT code (20 atoms): 8 s on 16 vCPUs (AMD EPYC).", "r²SCAN+rVV10 relaxation of a slab in our DFT code, 5 runs (42 to 222 atoms): 14 to 1,103 s each on 16 vCPUs (AMD EPYC, Intel Xeon).", "r²SCAN+rVV10 single point of a slab in our DFT code, 4 runs (180 to 222 atoms): 172 to 621 s each on 60 vCPUs (Intel Xeon).", "r²SCAN+rVV10 single point of a slab in our DFT code (42 atoms): 35 s on 16 vCPUs (AMD EPYC)."]}